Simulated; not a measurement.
{"material": "P-6m2 WN(0001) on P6₃/mmc Zr₂N₂S(0001)", "family": "metals on semiconductors and insulators", "design": {"substrate": "Zr2N2S", "film": "WN", "fit": 1}, "method": "One abrupt interface between two stoichiometric slabs in vacuum, at 0 K, with the film strained to the substrate. Indices are on the axes of each space group's standard setting. Each crystal was relaxed beforehand in r²SCAN+rVV10 in VASP. The learned potential PET-MAD ranked its faces and endings, and with D3 chose the arrangement, and but for magnetic metals and some other magnets set the film's thinning and inner displacements and each slab's far face, which DFT holds as they are. r²SCAN+rVV10 in our DFT code (PAW, 480 eV, dipole correction) relaxed up to 6 Å on each side of the interface, and the same atoms of each slab alone, for up to three pairs of endings. The values are those of the pair with the highest work of separation less the cost of its two cuts, which is the potential's less what the bare slabs gain in DFT. Band edges are those of the unstrained bulk crystals in HSE06, plus any spin–orbit shift from r²SCAN in VASP, lined up by the atoms' potentials in each slab's middle, and followed to the interface along any field there.", "check_against_measurements": {"summary": "The barriers were compared with published measurements on 249 pairs, whatever face was measured and with a pair's two barriers related by its measured gap, and were 0.45 eV off for electrons and 0.53 for holes (root mean square), with the largest misses on wide gaps. Their differences between two substrates under one metal beat predicting none, though for electrons only narrowly without the gaps of over 5 eV, but those between two metals on one substrate didn't: they were 0.44 eV off against 0.38, though 70% of those measured at 0.2 eV or more had the right sign. The works were compared with those of 62 pairs, mostly from liquid drops on ceramics or glass and then raised by 28% (the median by which the solid metals' calculated surface energies exceed their liquids' measured surface tensions), and were 0.76 J/m² too high on average, most of all on nitrides, SiC and diamond, and their differences were worse than predicting none (1.04 against 0.54 J/m²). The dipole is unchecked. Where two metals' barriers were calculated to differ by 0.65 eV or more, the measured difference was typically a third of that, so a ranking of metals is the calculation's, and may not hold in real contacts. The 25 electron barriers that were calculated at 0.6 eV or less, with 1.5 eV or more for holes, were 0.5 eV too low on average. About a fifth of the library was added after this comparison: most of its magnets, ordered alloys and semimetals, every crystal of over 24 atoms, and those with Pr, Nd or a noble gas. Eleven electron barriers with those metals, seven of them Cr's, were then 0.77 eV off, or 0.43 without Cr on BN, which was 2.2 eV too low. Three more were stopped unfinished.", "properties": {"electron barrier": {"bar": "missed, with an error in a change of substrate of 0.63 eV, against a bar of 0.40 and 1.31 for predicting no change", "least_change_taken_as_resolved": "0.65 eV"}, "hole barrier": {"bar": "missed, with an error in a change of substrate of 0.80 eV, against a bar of 0.40 and 1.71 for predicting no change", "least_change_taken_as_resolved": "0.8 eV"}}, "failed": {"a barrier's change between two metals on one substrate": "an error of 0.44 eV, against a bar of 0.40 and 0.38 for predicting no change", "work of separation": "an error in a change of 1.04 J/m², against a bar of 0.45 and 0.54 for predicting no change"}}, "known_limit": "Against measurements of liquid metals on crystals with a gap, this method's works of separation did worse than predicting no change. They are those of ideal, clean faces, and can be many times the measured ones, above all on diamond, SiC and nitrides.", "warnings": ["Nothing tests how far the two crystals would react in time, or whether this interface could be grown. Other faces, endings or oxygen contents can give very different values."], "caution": "Some of these results are doubtful; see the notes after them.", "substrate": {"formula": "Zr2N2S", "space_group": "P6_3/mmc", "lattice_lengths_A": [3.612, 3.612, 12.842], "face": "(0001)", "cells_in_the_ending": 1, "outer_planes_before_relaxing": "N, Zr at 0.4 Å, S at 2.3 Å", "on_the_relaxed_bare_face": "each element's outermost atom lies at a depth of 0.0 Å for N, 0.5 Å for Zr and 2.4 Å for S", "hse06_gap_eV": 1.43, "r2scan_rvv10_gap_without_spin_orbit_coupling_eV": 0.88, "spin_orbit_coupling_included": true, "bare_ionisation_energy_eV": 5.73, "bare_electron_affinity_eV": 4.3}, "film": {"formula": "WN", "space_group": "P-6m2", "lattice_lengths_A": [2.845, 2.845, 2.888], "face": "(0001)", "cells_in_the_ending": 1, "outer_planes_before_relaxing": "W, N at 1.4 Å, W at 2.9 Å", "on_the_relaxed_bare_face": "each element's outermost atom lies at a depth of 0.0 Å for W and 1.5 Å for N", "note": "The lattice lengths are the unstrained crystal's, and the bare levels the strained film's.", "bare_work_function_eV": 5.49}, "fit": "7 cells of WN(0001) on 4 of Zr₂N₂S(0001), with [1-540] along [11-20], in 45.2 Å² and 136 atoms; the film is strained by −4.0% and −4.0% in the plane and +3.0% along its normal", "values": {"electron_barrier_eV": -0.14, "hole_barrier_eV": 1.57, "work_of_separation_J_per_m2": 3.51, "shortest_distance_across_A": 2.03, "interface_dipole_eV": 1.33}, "standard_errors": {"electron_barrier_eV": 0.2, "hole_barrier_eV": 0.2, "interface_dipole_eV": 0.2}, "definitions": {"electron_barrier_eV": "The substrate's conduction edge less the Fermi level.", "hole_barrier_eV": "The Fermi level less the substrate's valence edge.", "work_of_separation_J_per_m2": "The energy to part the interface into two relaxed slabs, with the film still strained.", "shortest_distance_across_A": "The shortest distance between an atom of the substrate and one of the film.", "interface_dipole_eV": "How far joining raises the film's levels against the substrate's, from where a common vacuum level puts them.", "standard_errors": "Rough allowances for tied endings, a field in a slab, charge in r²SCAN's bands or a semimetal's gap on the k-mesh. They aren't statistical, and leave out the method's own error."}, "search": ["the learned potential PET-MAD, with D3's dispersion, relaxed 32 placings of 2 pairs of endings, and has a work of separation of 3.93 J/m² for this one", "Zr₂N₂S ends, before relaxing and in one cell of its face, in N, Zr at 0.4 Å, S at 2.3 Å", "WN ends, before relaxing and in one cell of its face, in W, N at 1.4 Å, W at 2.9 Å"], "other_endings": [], "bonding": "shortest distance across 2.03 Å (W–N, the film's atom first); contacts within 1.17 times their covalent radii and 0.7 Å of both atoms' shortest: W–N 19.9 per nm² at 2.03–2.27 Å, W–Zr 6.6 per nm² at 2.67–2.79 Å", "structure": {"cell_A": [[7.223, 0.0, 0.0], [-3.612, 6.256, 0.0], [0.0, 0.0, 50.4]], "symbols": "N Zr S Zr N N Zr S Zr N N Zr S Zr N N Zr S Zr N N Zr S Zr N N Zr S Zr N N Zr S Zr N N Zr S Zr N N Zr S Zr N N Zr S Zr N N Zr S Zr N N Zr S Zr N N Zr S Zr N N Zr S Zr N N Zr S Zr N N Zr S Zr N N W N W N W N W N W N W N W N W N W N W N W N W N W N W N W N W N W N W N W N W N W N W N W N W N W N W N W N W", "substrate_atoms": 80, "positions_from_the_learned_potential_A": [[1.81, 1.05, 7.13], [0.0, 2.09, 7.66], [0.0, 0.0, 9.54], [-0.0, 2.09, 11.43], [1.81, 1.04, 11.87], [0.0, 2.09, 13.61], [1.81, 1.04, 14.06], [0.0, 0.0, 15.95], [1.81, 1.04, 17.85], [0.0, 2.09, 18.29], [1.81, 1.04, 20.03], [0.0, 2.09, 20.48], [0.0, 0.0, 22.37], [0.0, 2.09, 24.27], [1.81, 1.04, 24.71], [0.0, 2.09, 26.46], [1.82, 1.05, 26.86], [0.05, 0.03, 28.81], [2.0, 1.08, 30.53], [-0.03, 1.97, 31.55], [0.0, 4.18, 7.13], [-1.8, 5.22, 7.66], [-1.81, 3.13, 9.54], [-1.81, 5.21, 11.43], [0.0, 4.17, 11.87], [-1.81, 5.21, 13.61], [0.0, 4.17, 14.06], [-1.81, 3.13, 15.95], [0.0, 4.17, 17.85], [-1.81, 5.21, 18.29], [0.0, 4.17, 20.03], [-1.81, 5.21, 20.48], [-1.81, 3.13, 22.37], [-1.81, 5.21, 24.27], [0.0, 4.17, 24.71], [-1.81, 5.21, 26.46], [-0.0, 4.17, 26.86], [5.36, 3.08, 28.84], [-0.12, 4.04, 30.64], [-1.79, 5.18, 31.28], [5.42, 1.05, 7.13], [3.61, 2.09, 7.66], [3.61, 0.0, 9.54], [3.61, 2.09, 11.43], [5.42, 1.04, 11.87], [3.61, 2.09, 13.61], [5.42, 1.04, 14.06], [3.61, 0.0, 15.95], [5.42, 1.04, 17.85], [3.61, 2.09, 18.29], [5.42, 1.04, 20.03], [3.61, 2.09, 20.48], [3.61, 0.0, 22.37], [3.61, 2.09, 24.27], [5.42, 1.04, 24.71], [3.61, 2.1, 26.45], [5.42, 1.05, 26.86], [3.61, 0.0, 28.76], [5.46, 0.93, 30.56], [4.0, 2.28, 31.84], [3.61, 4.18, 7.13], [1.81, 5.22, 7.66], [1.81, 3.13, 9.54], [1.8, 5.21, 11.43], [3.61, 4.17, 11.87], [1.81, 5.21, 13.61], [3.61, 4.17, 14.06], [1.81, 3.13, 15.95], [3.61, 4.17, 17.85], [1.81, 5.21, 18.29], [3.61, 4.17, 20.03], [1.81, 5.21, 20.48], [1.81, 3.13, 22.37], [1.81, 5.21, 24.27], [3.61, 4.17, 24.71], [1.81, 5.21, 26.47], [3.61, 4.17, 26.86], [1.79, 3.1, 28.83], [3.48, 4.28, 30.62], [1.55, 5.2, 31.0], [1.49, 1.33, 43.27], [0.97, 2.82, 42.09], [1.49, 1.33, 40.57], [0.97, 2.82, 39.15], [1.49, 1.34, 37.68], [0.99, 2.85, 36.2], [1.52, 1.36, 34.85], [0.9, 2.7, 33.26], [6.13, 0.44, 43.27], [5.62, 1.93, 42.09], [6.13, 0.44, 40.57], [5.62, 1.93, 39.15], [6.13, 0.44, 37.68], [5.64, 1.92, 36.21], [6.12, 0.45, 34.8], [5.64, 1.9, 33.21], [-2.64, 4.91, 43.27], [0.46, 0.14, 42.09], [-2.64, 4.91, 40.57], [0.46, 0.14, 39.15], [-2.63, 4.91, 37.68], [0.45, 0.15, 36.15], [-2.65, 4.88, 34.85], [0.51, 0.08, 32.4], [-0.06, 5.8, 43.27], [3.04, 1.04, 42.09], [-0.06, 5.8, 40.57], [3.04, 1.03, 39.15], [-0.05, 5.8, 37.68], [3.05, 1.03, 36.23], [-0.05, 5.79, 34.72], [3.03, 1.06, 33.31], [2.0, 4.01, 43.27], [1.49, 5.5, 42.09], [2.0, 4.01, 40.57], [1.49, 5.5, 39.15], [2.0, 4.02, 37.68], [1.48, 5.52, 36.16], [1.99, 4.03, 34.73], [1.55, 5.38, 33.04], [4.07, 2.23, 43.27], [3.55, 3.72, 42.09], [4.07, 2.23, 40.57], [3.55, 3.72, 39.15], [4.07, 2.23, 37.69], [3.55, 3.71, 36.24], [4.11, 2.2, 34.83], [3.56, 3.7, 33.39], [-0.58, 3.12, 43.27], [-1.09, 4.61, 42.09], [-0.58, 3.12, 40.57], [-1.09, 4.61, 39.15], [-0.57, 3.12, 37.68], [-1.08, 4.6, 36.21], [-0.58, 3.13, 34.75], [-1.14, 4.7, 33.26]], "relaxed_positions_A": [[1.81, 1.05, 7.13], [0.0, 2.09, 7.66], [0.0, 0.0, 9.54], [-0.0, 2.09, 11.43], [1.81, 1.04, 11.87], [0.0, 2.09, 13.61], [1.81, 1.04, 14.06], [0.0, 0.0, 15.95], [1.81, 1.04, 17.85], [0.0, 2.09, 18.29], [1.81, 1.04, 20.03], [0.0, 2.09, 20.48], [0.0, 0.0, 22.37], [0.0, 2.09, 24.27], [1.81, 1.04, 24.71], [-0.0, 2.09, 26.47], [1.81, 1.04, 26.88], [0.06, 0.02, 28.79], [2.04, 1.13, 30.63], [0.02, 1.91, 31.55], [0.0, 4.18, 7.13], [-1.8, 5.22, 7.66], [-1.81, 3.13, 9.54], [-1.81, 5.21, 11.43], [0.0, 4.17, 11.87], [-1.81, 5.21, 13.61], [0.0, 4.17, 14.06], [-1.81, 3.13, 15.95], [0.0, 4.17, 17.85], [-1.81, 5.21, 18.29], [0.0, 4.17, 20.03], [-1.81, 5.21, 20.48], [-1.81, 3.13, 22.37], [-1.81, 5.21, 24.27], [0.0, 4.17, 24.71], [-1.8, 5.2, 26.46], [-0.0, 4.17, 26.88], [5.37, 3.09, 28.85], [-0.1, 4.05, 30.64], [-1.77, 5.24, 31.28], [5.42, 1.05, 7.13], [3.61, 2.09, 7.66], [3.61, 0.0, 9.54], [3.61, 2.09, 11.43], [5.42, 1.04, 11.87], [3.61, 2.09, 13.61], [5.42, 1.04, 14.06], [3.61, 0.0, 15.95], [5.42, 1.04, 17.85], [3.61, 2.09, 18.29], [5.42, 1.04, 20.03], [3.61, 2.09, 20.48], [3.61, 0.0, 22.37], [3.61, 2.09, 24.27], [5.42, 1.04, 24.71], [3.61, 2.09, 26.46], [5.42, 1.04, 26.88], [3.6, 0.01, 28.78], [5.5, 0.93, 30.55], [3.93, 2.19, 31.77], [3.61, 4.18, 7.13], [1.81, 5.22, 7.66], [1.81, 3.13, 9.54], [1.8, 5.21, 11.43], [3.61, 4.17, 11.87], [1.81, 5.21, 13.61], [3.61, 4.17, 14.06], [1.81, 3.13, 15.95], [3.61, 4.17, 17.85], [1.81, 5.21, 18.29], [3.61, 4.17, 20.03], [1.81, 5.21, 20.48], [1.81, 3.13, 22.37], [1.81, 5.21, 24.27], [3.61, 4.17, 24.71], [1.8, 5.21, 26.47], [3.61, 4.18, 26.88], [1.8, 3.11, 28.85], [3.53, 4.28, 30.65], [1.56, 5.2, 31.03], [1.51, 1.3, 43.28], [0.99, 2.79, 42.1], [1.51, 1.3, 40.58], [0.99, 2.78, 39.16], [1.5, 1.3, 37.67], [1.01, 2.8, 36.22], [1.53, 1.32, 34.85], [0.91, 2.71, 33.29], [6.15, 0.4, 43.28], [5.64, 1.89, 42.1], [6.15, 0.4, 40.58], [5.64, 1.89, 39.16], [6.14, 0.4, 37.69], [5.66, 1.88, 36.2], [6.13, 0.41, 34.75], [5.63, 1.87, 33.15], [-2.62, 4.87, 43.28], [0.48, 0.11, 42.1], [-2.62, 4.87, 40.58], [0.48, 0.1, 39.16], [-2.62, 4.87, 37.68], [0.46, 0.11, 36.14], [-2.62, 4.86, 34.82], [0.52, 0.07, 32.54], [-0.04, 5.76, 43.28], [3.06, 1.0, 42.1], [-0.04, 5.76, 40.58], [3.06, 1.0, 39.16], [-0.04, 5.76, 37.69], [3.06, 0.98, 36.24], [-0.04, 5.74, 34.73], [3.05, 1.04, 33.35], [2.02, 3.98, 43.28], [1.51, 5.47, 42.1], [2.02, 3.98, 40.58], [1.51, 5.47, 39.16], [2.02, 3.99, 37.7], [1.5, 5.48, 36.15], [2.0, 4.0, 34.73], [1.56, 5.36, 33.05], [4.09, 2.19, 43.28], [3.57, 3.68, 42.1], [4.09, 2.19, 40.58], [3.57, 3.68, 39.16], [4.09, 2.19, 37.69], [3.56, 3.69, 36.23], [4.1, 2.17, 34.86], [3.57, 3.63, 33.36], [-0.56, 3.08, 43.28], [-1.07, 4.57, 42.1], [-0.56, 3.08, 40.58], [-1.07, 4.57, 39.16], [-0.55, 3.09, 37.68], [-1.07, 4.56, 36.2], [-0.57, 3.07, 34.74], [-1.14, 4.67, 33.26]], "largest_force_eV_per_A": 0.076}, "notes_on_the_results": {"warnings": ["The Fermi level has reached r²SCAN's own conduction band, whose carriers hold it back, so the barriers are less sure. The edges are read just behind the relaxed atoms.", "A negative barrier's size isn't reliable, since the edges were corrected after the charge had settled, and the k-mesh misses the band's extremum. It means that there is little or no barrier, and that the other is about the gap."]}, "run_times": ["structure search with the learned potential PET-MAD and D3 (136 atoms): 181 s on 16 vCPUs (Intel Xeon).", "r²SCAN+rVV10 potentials and edges of a bulk crystal in our DFT code (10 atoms): 8 s on 16 vCPUs (AMD EPYC).", "HSE06 band edges of a bulk crystal in our DFT code (10 atoms): 9 s on 16 vCPUs (AMD EPYC).", "r²SCAN+rVV10 relaxation of a slab in our DFT code, 3 runs (56 to 136 atoms): 116 to 1,110 s each on 16 vCPUs (AMD EPYC).", "r²SCAN+rVV10 single point of a slab in our DFT code (136 atoms): 157 s on 60 vCPUs (AMD EPYC).", "r²SCAN+rVV10 single point of a slab in our DFT code, 2 runs (56 to 80 atoms): 68 to 106 s each on 16 vCPUs (AMD EPYC)."]}